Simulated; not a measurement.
{"material": "Pnma TaVO₅(100) on Pmc2₁ InGaN₂(110) [wurtzite (10-10)]", "family": "junctions of semiconductors and insulators", "design": {"substrate": "InGaN2", "film": "TaVO5", "fit": 1}, "method": "One abrupt interface between two stoichiometric slabs in vacuum, at 0 K, with the film strained to the substrate. Indices are on the axes of each space group's standard setting. Each crystal was relaxed beforehand in r²SCAN+rVV10 in VASP. The learned potential PET-MAD ranked its faces and endings, and with D3 chose the arrangement, and but for magnetic metals and some other magnets set the film's thinning and inner displacements and each slab's far face, which DFT holds as they are. r²SCAN+rVV10 in our DFT code (PAW, 480 eV, dipole correction) relaxed up to 6 Å on each side of the interface, and the same atoms of each slab alone, for up to three pairs of endings. The values are those of the pair with the highest work of separation less the cost of its two cuts, which is the potential's less what the bare slabs gain in DFT. Band edges are those of the unstrained bulk crystals in HSE06, plus any spin–orbit shift from r²SCAN in VASP, lined up by the atoms' potentials in each slab's middle, and followed to the interface along any field there.", "check_against_measurements": {"summary": "The valence offsets were compared with published measurements on 103 pairs, whatever face was measured, and the conduction offsets on 40, many of them derived from measured gaps. They were 0.91 and 0.93 eV off (root mean square). Half of the valence offsets were within 0.38 eV, but 19 missed by over 1 eV, and the worst by 3.9 eV. Sorted afterwards, those with a face that is said to be made neutral by a partly filled plane, or with a warning of a field, did no better than predicting no change, and those with a gap of over 6 eV were about 1.2 eV off. The work and the dipole are unchecked. About a fifth of the library was added after this comparison: most of its magnets, ordered alloys and semimetals, every crystal of over 24 atoms, and those with Pr, Nd or a noble gas.", "properties": {"valence offset": {"bar": "missed, with a mean error in a change of 0.92 eV, against a bar of 0.35 and 1.76 for predicting no change", "least_change_taken_as_resolved": "0.95 eV"}, "conduction offset": {"bar": "missed, with a mean error in a change of 0.70 eV, against a bar of 0.35 and 1.42 for predicting no change", "least_change_taken_as_resolved": "0.95 eV"}}}, "warnings": ["InGaN₂ is a small ordered cell, which stands for a crystal whose mixed atoms are usually disordered. Its gap and band edges may differ from a random one's by a few tenths of an eV.", "Only those faces of TaVO₅ that have small cells were tried, so it may have one of lower energy.", "Nothing tests how far the two crystals would react in time, or whether this interface could be grown. Other faces, endings or oxygen contents can give very different values."], "caution": "Some of these results are doubtful; see the notes after them.", "substrate": {"formula": "InGaN2", "space_group": "Pmc2_1", "lattice_lengths_A": [3.341, 5.848, 5.45], "face": "(110)", "cells_in_the_ending": 1, "outer_planes_before_relaxing": "InGaN₂, InGaN₂ at 1.0 Å, InGaN₂ at 3.0 Å", "on_the_relaxed_bare_face": "each element's outermost atom lies at a depth of 0.0 Å for N, 0.1 Å for In and 0.4 Å for Ga", "hse06_gap_eV": 1.59, "r2scan_rvv10_gap_without_spin_orbit_coupling_eV": 0.82, "spin_orbit_coupling_included": true, "bare_ionisation_energy_eV": 5.95, "bare_electron_affinity_eV": 4.36}, "film": {"formula": "TaVO5", "space_group": "Pnma", "lattice_lengths_A": [11.886, 5.54, 6.951], "face": "(100)", "cells_in_the_ending": 1, "outer_planes_before_relaxing": "O, V at 1.7 Å, O₂ at 2.1 Å, TaO at 2.7 Å", "on_the_relaxed_bare_face": "each element's outermost atom lies at a depth of 0.0 Å for O, 1.4 Å for V and 2.7 Å for Ta", "note": "The lattice lengths are the unstrained crystal's, and the bare levels the strained film's.", "hse06_gap_eV": 3.5, "r2scan_rvv10_gap_without_spin_orbit_coupling_eV": 2.52, "spin_orbit_coupling_included": true, "bare_ionisation_energy_eV": 9.5, "bare_electron_affinity_eV": 6.0}, "fit": "1 cell of TaVO₅(100) on 1 of InGaN₂(110), with [010] along [001], in 36.7 Å² and 120 atoms; the film is strained by −1.6% and −3.1% in the plane and +1.9% along its normal", "values": {"valence_offset_eV": -2.78, "conduction_offset_eV": -0.88, "work_of_separation_J_per_m2": 0.52, "shortest_distance_across_A": 1.98, "interface_dipole_eV": 0.76, "alignment": "staggered (type II), with the lower conduction edge in TaVO₅ and the higher valence edge in InGaN₂"}, "standard_errors": {"valence_offset_eV": 0.2, "conduction_offset_eV": 0.2, "interface_dipole_eV": 0.2}, "definitions": {"valence_offset_eV": "The film's valence edge less the substrate's.", "conduction_offset_eV": "The film's conduction edge less the substrate's.", "work_of_separation_J_per_m2": "The energy to part the interface into two relaxed slabs, with the film still strained.", "shortest_distance_across_A": "The shortest distance between an atom of the substrate and one of the film.", "interface_dipole_eV": "How far joining raises the film's levels against the substrate's, from where a common vacuum level puts them.", "standard_errors": "Rough allowances for tied endings, a field in a slab, charge in r²SCAN's bands or a semimetal's gap on the k-mesh. They aren't statistical, and leave out the method's own error."}, "search": ["the learned potential PET-MAD, with D3's dispersion, relaxed 32 placings, and has a work of separation of 0.74 J/m² for this one", "InGaN₂ ends, before relaxing and in one cell of its face, in InGaN₂, InGaN₂ at 1.0 Å, InGaN₂ at 3.0 Å", "TaVO₅ ends, before relaxing and in one cell of its face, in O, V at 1.7 Å, O₂ at 2.1 Å, TaO at 2.7 Å", "InGaN₂'s indices are on its ordered cell's axes, and its (110) is the (10-10) face of its parent wurtzite"], "other_endings": [], "bonding": "shortest distance across 1.98 Å (O–Ga, the film's atom first); contacts within 1.17 times their covalent radii and 0.7 Å of both atoms' shortest: O–Ga 2.7 per nm² at 1.98 Å", "structure": {"cell_A": [[5.45, 0.0, 0.0], [0.0, 6.736, 0.0], [0.0, 0.0, 60.48]], "symbols": "N In Ga N N Ga In N N In Ga N N Ga In N N In Ga N N Ga In N N In Ga N N Ga In N N In Ga N N Ga In N N In Ga N N Ga In N N In Ga N N Ga In N N In Ga N N Ga In N O V O O O Ta O O Ta O O O V O O V O O O Ta O O Ta O O O V O O V O O O Ta O O Ta O O O V O O V O O O Ta O O Ta O O O V O", "substrate_atoms": 64, "positions_from_the_learned_potential_A": [[4.9, 2.8, 6.55], [2.86, 2.74, 6.65], [2.87, 6.05, 6.88], [4.65, 5.94, 6.54], [1.91, 4.49, 7.35], [5.41, 4.43, 7.39], [5.43, 0.95, 7.38], [2.13, 0.94, 7.54], [4.9, 4.47, 9.36], [2.73, 4.39, 9.42], [2.75, 0.98, 9.47], [4.67, 0.87, 9.45], [1.94, 6.16, 10.29], [5.44, 6.08, 10.34], [5.43, 2.64, 10.36], [2.16, 2.58, 10.42], [4.9, 6.12, 12.24], [2.73, 6.06, 12.28], [2.73, 2.63, 12.31], [4.68, 2.55, 12.36], [1.95, 1.09, 13.2], [0.01, 1.0, 13.24], [0.0, 4.31, 13.28], [2.17, 4.25, 13.31], [4.9, 1.04, 15.15], [2.73, 0.98, 15.18], [2.73, 4.29, 15.22], [4.68, 4.2, 15.26], [1.95, 2.75, 16.1], [0.01, 2.66, 16.15], [0.0, 5.96, 16.18], [2.17, 5.91, 16.22], [4.9, 2.7, 18.05], [2.73, 2.64, 18.08], [2.73, 5.95, 18.12], [4.68, 5.86, 18.17], [1.95, 4.4, 19.0], [0.01, 4.32, 19.05], [0.0, 0.88, 19.08], [2.17, 0.83, 19.12], [4.9, 4.36, 20.95], [2.73, 4.3, 20.98], [2.73, 0.87, 21.02], [4.68, 0.78, 21.07], [1.95, 6.06, 21.9], [0.01, 5.97, 21.95], [0.0, 2.54, 21.98], [2.17, 2.49, 22.02], [4.89, 6.0, 23.83], [2.71, 5.97, 23.91], [2.71, 2.53, 23.93], [4.66, 2.45, 23.96], [1.94, 0.99, 24.8], [0.01, 0.89, 24.8], [5.45, 4.2, 24.88], [2.16, 4.14, 24.89], [4.83, 0.92, 26.66], [2.68, 0.94, 26.88], [2.66, 4.19, 26.88], [4.61, 4.12, 26.9], [1.86, 2.68, 27.66], [0.03, 2.52, 27.55], [0.08, 5.89, 27.61], [2.13, 5.82, 27.71], [1.97, 5.59, 53.94], [1.72, 6.24, 52.53], [0.18, 0.4, 52.55], [3.02, 0.63, 52.15], [1.69, 4.98, 51.29], [4.57, 1.29, 51.22], [0.67, 2.39, 50.87], [3.46, 2.81, 50.73], [1.88, 3.55, 50.02], [4.68, 0.21, 49.73], [0.15, 4.38, 49.12], [2.92, 4.98, 48.91], [4.48, 5.52, 48.7], [2.0, 2.6, 48.26], [4.73, 6.01, 47.09], [1.94, 2.35, 46.55], [0.48, 1.6, 46.18], [3.26, 1.39, 46.09], [2.0, 3.75, 45.61], [4.71, 0.21, 45.38], [0.76, 6.01, 44.72], [3.49, 5.77, 44.57], [1.98, 4.83, 43.91], [4.72, 1.29, 43.68], [0.54, 3.64, 43.21], [3.22, 3.45, 43.1], [4.67, 2.69, 42.74], [2.01, 5.77, 42.21], [4.74, 2.39, 41.04], [1.94, 6.05, 40.5], [0.49, 0.07, 40.13], [3.26, 0.27, 40.03], [2.0, 4.65, 39.57], [4.71, 1.45, 39.33], [0.77, 2.39, 38.67], [3.5, 2.65, 38.53], [1.98, 3.57, 37.86], [4.72, 0.38, 37.63], [0.53, 4.76, 37.16], [3.2, 4.97, 37.06], [4.67, 5.71, 36.69], [2.0, 2.64, 36.15], [4.7, 5.94, 34.93], [1.76, 2.21, 34.54], [0.22, 1.6, 34.35], [2.9, 1.12, 34.06], [1.88, 3.69, 33.53], [4.6, 0.19, 33.29], [0.71, 6.19, 32.48], [3.38, 5.84, 32.3], [1.86, 4.72, 32.02], [4.53, 1.71, 31.98], [0.34, 4.03, 30.99], [2.98, 3.71, 30.78], [4.51, 2.88, 30.75], [4.71, 2.12, 29.29]], "relaxed_positions_A": [[4.9, 2.8, 6.55], [2.86, 2.74, 6.65], [2.87, 6.05, 6.88], [4.65, 5.94, 6.54], [1.91, 4.49, 7.35], [5.41, 4.43, 7.39], [5.43, 0.95, 7.38], [2.13, 0.94, 7.54], [4.9, 4.47, 9.36], [2.73, 4.39, 9.42], [2.75, 0.98, 9.47], [4.67, 0.87, 9.45], [1.94, 6.16, 10.29], [5.44, 6.08, 10.34], [5.43, 2.64, 10.36], [2.16, 2.58, 10.42], [4.9, 6.12, 12.24], [2.73, 6.06, 12.28], [2.73, 2.63, 12.31], [4.68, 2.55, 12.36], [1.95, 1.09, 13.2], [0.01, 1.0, 13.24], [0.0, 4.31, 13.28], [2.17, 4.25, 13.31], [4.9, 1.04, 15.15], [2.73, 0.98, 15.18], [2.73, 4.29, 15.22], [4.68, 4.2, 15.26], [1.95, 2.75, 16.1], [0.01, 2.66, 16.15], [0.0, 5.96, 16.18], [2.17, 5.91, 16.22], [4.9, 2.7, 18.05], [2.73, 2.64, 18.08], [2.73, 5.95, 18.12], [4.68, 5.86, 18.17], [1.95, 4.4, 19.0], [0.01, 4.32, 19.05], [0.0, 0.88, 19.08], [2.17, 0.83, 19.12], [4.9, 4.36, 20.95], [2.73, 4.3, 20.98], [2.73, 0.87, 21.02], [4.68, 0.78, 21.07], [1.95, 6.06, 21.9], [0.01, 5.97, 21.95], [0.0, 2.54, 21.98], [2.17, 2.49, 22.02], [4.89, 6.0, 23.83], [2.71, 5.97, 23.9], [2.72, 2.53, 23.93], [4.67, 2.44, 23.97], [1.95, 0.99, 24.81], [0.01, 0.88, 24.79], [5.45, 4.2, 24.87], [2.16, 4.14, 24.9], [4.85, 0.9, 26.67], [2.7, 0.91, 26.89], [2.68, 4.19, 26.88], [4.63, 4.12, 26.9], [1.88, 2.66, 27.65], [0.05, 2.52, 27.5], [0.1, 5.87, 27.64], [2.16, 5.8, 27.77], [1.96, 5.61, 53.93], [1.71, 6.26, 52.52], [0.17, 0.42, 52.53], [3.01, 0.65, 52.13], [1.68, 5.0, 51.27], [4.56, 1.3, 51.21], [0.66, 2.41, 50.85], [3.45, 2.83, 50.72], [1.86, 3.57, 50.0], [4.67, 0.23, 49.72], [0.13, 4.4, 49.11], [2.91, 5.0, 48.89], [4.47, 5.54, 48.68], [1.99, 2.62, 48.25], [4.72, 6.03, 47.08], [1.93, 2.37, 46.53], [0.47, 1.62, 46.16], [3.24, 1.41, 46.07], [1.99, 3.77, 45.6], [4.69, 0.23, 45.37], [0.75, 6.03, 44.7], [3.48, 5.79, 44.56], [1.97, 4.85, 43.9], [4.71, 1.31, 43.66], [0.53, 3.66, 43.19], [3.2, 3.47, 43.09], [4.66, 2.71, 42.73], [2.0, 5.79, 42.19], [4.72, 2.41, 41.02], [1.93, 6.07, 40.48], [0.47, 0.09, 40.11], [3.25, 0.29, 40.01], [1.98, 4.67, 39.55], [4.7, 1.47, 39.31], [0.76, 2.41, 38.65], [3.48, 2.66, 38.51], [1.97, 3.59, 37.84], [4.71, 0.4, 37.61], [0.52, 4.78, 37.14], [3.19, 4.99, 37.04], [4.65, 5.73, 36.68], [1.99, 2.66, 36.13], [4.69, 5.97, 34.94], [1.75, 2.23, 34.51], [0.21, 1.61, 34.32], [2.91, 1.11, 34.05], [1.88, 3.69, 33.48], [4.59, 0.21, 33.25], [0.71, 6.19, 32.5], [3.4, 5.83, 32.29], [1.85, 4.73, 31.96], [4.53, 1.69, 31.96], [0.31, 4.05, 30.96], [2.96, 3.69, 30.74], [4.5, 2.88, 30.72], [4.72, 2.13, 29.27]], "largest_force_eV_per_A": 0.035}, "notes_on_the_results": {"warnings": ["In r²SCAN's narrower gaps the two crystals' bands overlap, so charge that passes between them may make the offsets too small.", "In the joined cell, through much of the slab of TaVO₅, some distances between neighbours have changed by about 0.4 Å beyond any strain, so it may no longer have the structure that is named."]}, "run_times": ["structure search with the learned potential PET-MAD and D3 (120 atoms): 337 s on 16 vCPUs (AMD EPYC).", "r²SCAN+rVV10 potentials and edges of a bulk crystal in our DFT code, 2 runs (8 to 28 atoms): 4 to 12 s each on 16 vCPUs (AMD EPYC, Intel Xeon).", "HSE06 band edges of a bulk crystal in our DFT code (8 atoms): 22 s on 16 vCPUs (AMD EPYC).", "HSE06 band edges of a bulk crystal in our DFT code (28 atoms): 8 s on 60 vCPUs (AMD EPYC).", "r²SCAN+rVV10 relaxation of a slab in our DFT code, 3 runs (56 to 120 atoms): 63 to 404 s each on 16 vCPUs (AMD EPYC).", "r²SCAN+rVV10 single point of a slab in our DFT code, 3 runs (56 to 120 atoms): 40 to 136 s each on 16 vCPUs (AMD EPYC)."]}